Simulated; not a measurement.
{"property": "how strain changes a point defect's energies", "host": "rutile SnO2", "formula": "SnO2", "defect": "F on a site of O paired with a vacancy of O", "symbol": "F_O–v_O", "method": "Plane-wave PAW DFT, in a supercell of 120 sites with one k-point away from Γ, Gaussian smearing of 0.01 eV and no symmetry, at 0 K and without vibrations, dispersion or spin–orbit coupling. Each charge starts from its own lowest site, structure and spin, which a search of many sites, rebonded shapes and random moves had found in r²SCAN and HSE06, without strain and with an older build. HSE06 relaxed the atoms to 0.005 eV/Å without strain, and to 0.01 at each strain of the series. DD-r²SCAN and r²SCAN each moved the atoms again, without strain. Each method has its own lattice and elastic constants, and its cutoff's middle is 510 eV in HSE06, 570 eV in DD-r²SCAN and 570 eV in r²SCAN. DD-r²SCAN is a dielectric-dependent global hybrid on r²SCAN, whose 24.3% of exact exchange is the inverse of r²SCAN's optical permittivity. G₀W₀ gives only the slope of the host's gap, on r²SCAN's orbitals and lattice and among 4×4×4 k-points, and warned that its gap or screening isn't converged. Each relaxed cell was searched for lower electronic states. A strained one starts from the unstrained structure and magnetic order, so another form may come lower under strain. Dipoles come from the stress less the perfect supercell's, averaged over the defect's own symmetry. Charged formation energies have Kumagai and Oba's correction, with r²SCAN's static permittivity and its slope in the strain. Their dipoles take the band edge's own slope, in place of the program's estimated offset.", "known_error": "Against measurements, and as a share of their mean size, HSE06 missed the volumes of 12 dopants in Si, Ge, GaAs and diamond by 20% on average, the pressure shifts of 16 levels in Si, Ge, GaAs and InP by 19%, and the traceless dipoles of 6 defects in Si and diamond by 26%, with every clear sign right. Most of those levels' shifts are largely the band's own. No other host was checked, and so no oxide or nitride.", "definitions": "Strain and stress are positive in tension. The conventional cell's a lies along x and its b in the plane of x and y, and tensors are listed as xx, yy, zz, yz, xz and xy. The elastic dipole is minus the formation energy's slope in the strain, with the atoms' chemical potentials fixed. The relaxation volume is that energy's slope in the pressure, where 1 Å³ is 6.24 meV/GPa. It's the crystal's change of volume at a fixed number of sites. An atom's listed neighbours are only its nearest, and may leave out bonds that are over about a tenth longer. So these volumes and the series leave out the new site that a vacancy's atom may take elsewhere, which its formation volume and enthalpy would include. A charged defect's values depend on where its electrons go, and have the Fermi level tied to the valence band's top unless they name the conduction band. Where a strain splits either edge, dipoles and slopes take its mean, while the series takes the highest valence state and the lowest conduction one. Under biaxial strain the crystal is a film on the named plane with a free face, and under uniaxial stress a bar along the named direction with free sides, both by linear elasticity. Slopes are for the printed orientation under each equivalent plane or direction. The series takes at each sign the one that lowers the energy most, as if the defect could turn. Each charge is oriented and turned by itself, so the difference of two charges' printed slopes needn't be a level's. The values hold only for the printed form and its copies under the host's symmetry. Any form on an unlike site or along an unlike bond wasn't strained, though it can lie close in energy and have slopes of the other sign.", "notes": ["At the charge +3: In the search this pair lay above its separated parts at every Fermi level, so it isn't bound, and would last only while they can't move."], "host_crystal": {"space_group": "P4_2/mnm", "a_b_c_Å": {"HSE06": [4.755, 4.755, 3.188], "DD-r²SCAN": [4.721, 4.721, 3.172], "r²SCAN": [4.76, 4.76, 3.201]}, "volume_per_atom_Å3": {"HSE06": 12.01, "DD-r²SCAN": 11.78, "r²SCAN": 12.08}, "bulk_modulus_GPa": {"HSE06": 206, "DD-r²SCAN": 227, "r²SCAN": 203}, "elastic_constants_in_HSE06_GPa": {"C11": 259, "C12": 173, "C13": 155, "C33": 454, "C44": 101, "C66": 206}, "band_gap_eV": {"HSE06": 2.94, "DD-r²SCAN": 4.32, "r²SCAN": 1.78}, "gap_under_pressure_meV_per_GPa": {"HSE06": 55.0, "DD-r²SCAN": 53.7, "r²SCAN": 53.5, "G₀W₀": 69.0}, "dipole_to_add_per_unit_charge_for_the_conduction_band_in_HSE06_eV": [10.5, 10.5, 15.2, 0.0, 0.0, 0.0]}, "states": [{"charge": 3, "net_spin_μB": 0, "structure_in_HSE06": {"point_group_within_0.1_Å": "m", "in_words": "One F has 3 Sn at 2.18 to 2.19 Å and 1 O at 2.59 Å, and lies on a site of O, which in the perfect crystal has 3 neighbours at a mean 2.06 Å. A site of O, which in the perfect crystal has 3 neighbours at a mean 2.06 Å, is empty, with 3 Sn at 2.28 to 2.33 Å from its middle.", "nearest_atoms_Å": ["F -0.94 1.44 0.00", "Sn -2.48 -0.11 0.00", "Sn 0.06 2.45 -1.66", "Sn 0.06 2.45 1.66", "Sn -0.10 -2.49 -1.74", "Sn -0.10 -2.49 1.74", "Sn 2.58 0.21 0.00", "O 0.92 3.24 0.00"]}, "Bader_charges_and_volumes_in_HSE06": "F -0.80 e and 11.8 Å³; the perfect host's O -1.32 e and 13.1 Å³; the perfect host's Sn +2.64 e and 9.8 Å³", "elastic_dipole_eV": {"HSE06": [1.8, 2.1, 9.6, 0.0, 0.0, 15.0], "DD-r²SCAN": [1.0, 1.3, 9.8, 0.0, 0.0, 15.0], "r²SCAN": [1.0, 1.3, 9.3, 0.0, 0.0, 13.8]}, "relaxation_volume_Å3": {"HSE06": 2.5, "DD-r²SCAN": 1.9, "r²SCAN": 2.1}, "relaxation_volume_with_the_Fermi_level_at_the_conduction_band_Å3": {"HSE06": 29.0, "DD-r²SCAN": 27.8, "r²SCAN": 27.8}, "slopes_of_the_formation_energy": {"meV_per_%_of_biaxial_strain": {"(0 0 1)": {"HSE06": 26, "DD-r²SCAN": 44, "r²SCAN": 42}}, "meV_per_%_of_strain_under_uniaxial_stress": {"[1 0 0]": {"HSE06": 8, "DD-r²SCAN": 11, "r²SCAN": 11}, "[0 1 0]": {"HSE06": 3, "DD-r²SCAN": 6, "r²SCAN": 6}}}}, {"charge": 1, "net_spin_μB": 0, "structure_in_HSE06": {"point_group_within_0.1_Å": "mm2", "in_words": "One F has 1 Sn at 2.06 Å and 2 Sn at 2.27 Å, and lies 0.20 Å from a site of O, which in the perfect crystal has 3 neighbours at a mean 2.06 Å. A site of O, which in the perfect crystal has 3 neighbours at a mean 2.06 Å, is empty, with 2 Sn at 1.93 Å and 1 Sn at 2.24 Å from its middle.", "nearest_atoms_Å": ["F -0.99 -0.99 0.00", "Sn 0.17 0.18 -1.55", "Sn 0.17 0.18 1.55", "Sn -2.46 -2.45 0.00", "Sn 2.57 2.58 0.00"]}, "Bader_charges_and_volumes_in_HSE06": "F -0.81 e and 12.1 Å³", "elastic_dipole_eV": {"HSE06": [5.5, 5.5, -3.8, 0.0, 0.0, 5.4], "DD-r²SCAN": [4.7, 4.7, -5.3, 0.0, 0.0, 5.1], "r²SCAN": [4.8, 4.8, -2.8, 0.0, 0.0, 4.5]}, "relaxation_volume_Å3": {"HSE06": 3.0, "DD-r²SCAN": 2.1, "r²SCAN": 2.7}, "relaxation_volume_with_the_Fermi_level_at_the_conduction_band_Å3": {"HSE06": 11.9, "DD-r²SCAN": 10.7, "r²SCAN": 11.3}, "slopes_of_the_formation_energy": {"meV_per_%_of_biaxial_strain": {"(0 0 1)": {"HSE06": -136, "DD-r²SCAN": -132, "r²SCAN": -116}}, "meV_per_%_of_strain_under_uniaxial_stress": {"[1 0 0], [0 1 0]": {"HSE06": -28, "DD-r²SCAN": -26, "r²SCAN": -23}}}}], "levels": [{"transition": "(+3/+1)", "notes": ["These charges' lowest forms are different centres, on unlike sites, along unlike axes or with their parts exchanged. So this level and its shifts hold only if the defect can move from one to the other."], "above_the_valence_band_eV": {"HSE06": 1.96, "DD-r²SCAN": 2.56, "r²SCAN": 1.03}, "growth_of_its_distance_from_the_valence_band_meV_per_GPa": {"HSE06": 2, "DD-r²SCAN": 0, "r²SCAN": 2}, "growth_of_its_distance_from_the_conduction_band_meV_per_GPa": {"HSE06": 53, "DD-r²SCAN": 53, "r²SCAN": 51}}], "agreement_of_the_methods": "Each of the defect's volumes and slopes has 3 methods. Of the 9 that aren't close to zero, they agree on every sign, and their range is a median 18% of the largest size.", "series_in_HSE06": {"hydrostatic_pressure": {"volume_change_%": [-1.5, 0.0, 1.5], "pressure_GPa": [3.22, 0.0, -2.96], "band_gap_eV": [3.117, 2.944, 2.778], "charge_+3": {"change_in_formation_energy_meV": [42, 0, -60], "the_same_at_the_conduction_band_meV": [561, 0, -558], "mean_distance_from_F_to_its_3_nearest_Sn_Å": [2.172, 2.186, 2.199], "mean_distance_from_an_empty_site_of_O_to_its_neighbours_Å": [2.279, 2.299, 2.317]}, "charge_+1": {"change_in_formation_energy_meV": [49, 0, -69], "the_same_at_the_conduction_band_meV": [221, 0, -235], "mean_distance_from_F_to_its_3_nearest_Sn_Å": [2.189, 2.2, 2.211], "mean_distance_from_an_empty_site_of_O_to_its_neighbours_Å": [2.005, 2.035, 2.065]}, "(+3/+1)_between_different_centres_above_the_valence_band_eV": [1.966, 1.963, 1.958]}, "biaxial_strain_on_(0 0 1)": {"strain_%": [-2.0, -1.0, 0.0, 1.0, 2.0], "stress_GPa": [-6.99, -3.38, 0.0, 3.14, 6.02], "volume_change_per_unit_strain": 1.32, "band_gap_eV": [3.184, 3.058, 2.944, 2.844, 2.76], "rise_of_the_valence_top_beyond_its_mean_slope_meV": [-8, -2, 0, -2, -9], "charge_+3": {"change_in_formation_energy_meV": [-118, -39, 0, 1, -36], "the_same_at_the_conduction_band_meV": [602, 302, 0, -299, -589], "mean_distance_from_F_to_its_3_nearest_Sn_Å": [2.166, 2.176, 2.186, 2.196, 2.208], "mean_distance_from_an_empty_site_of_O_to_its_neighbours_Å": [2.267, 2.283, 2.299, 2.314, 2.328]}, "charge_+1": {"change_in_formation_energy_meV": [194, 119, 0, -155, -339], "the_same_at_the_conduction_band_meV": [434, 233, 0, -255, -523], "mean_distance_from_F_to_its_3_nearest_Sn_Å": [2.186, 2.193, 2.2, 2.207, 2.215], "mean_distance_from_an_empty_site_of_O_to_its_neighbours_Å": [1.98, 2.008, 2.035, 2.061, 2.086]}, "(+3/+1)_between_different_centres_above_the_valence_band_eV": [2.119, 2.042, 1.963, 1.884, 1.811]}, "uniaxial_stress_along_[1 0 0]_unless_another_is_named": {"strain_%": [-1.0, 0.0, 1.0], "stress_GPa": [-1.34, 0.0, 1.36], "volume_change_per_unit_strain": 0.27, "band_gap_eV": [2.968, 2.944, 2.923], "charge_+3": {"direction": ["[1 0 0]", null, "[0 1 0]"], "change_in_formation_energy_meV": [-16, 0, -7], "the_same_at_the_conduction_band_meV": [56, 0, -71], "mean_distance_from_F_to_its_3_nearest_Sn_Å": [2.184, 2.186, 2.188], "mean_distance_from_an_empty_site_of_O_to_its_neighbours_Å": [2.295, 2.299, 2.302]}, "charge_+1": {"change_in_formation_energy_meV": [24, 0, -35], "the_same_at_the_conduction_band_meV": [48, 0, -56], "mean_distance_from_F_to_its_3_nearest_Sn_Å": [2.198, 2.2, 2.202], "mean_distance_from_an_empty_site_of_O_to_its_neighbours_Å": [2.03, 2.035, 2.041]}, "(+3/+1)_between_different_centres_above_the_valence_band_eV": [1.983, 1.963, 1.949]}}, "run_times": ["HSE06 relaxation and search for lower states of the perfect supercell, in the DFT code (120 atoms): 27 s on one H200.", "HSE06 relaxation and search for lower states, in the DFT code, 2 runs (119 atoms): 28 to 32 s each on one H200.", "HSE06 relaxations and searches for lower states under strain of the perfect supercell, in the DFT code, 3 runs (120 atoms): 38 to 43 s each on one H200.", "HSE06 relaxations and searches for lower states under strain of the perfect supercell, in the DFT code (120 atoms): 67 s on one H100.", "HSE06 relaxations and searches for lower states under strain, in the DFT code, 2 runs (119 atoms): 137 to 167 s each on one H200.", "DD-r²SCAN relaxation and search for lower states of the perfect supercell, in the DFT code (120 atoms): 31 s on one H200.", "DD-r²SCAN relaxation and search for lower states, in the DFT code, 2 runs (119 atoms): 36 s each on one H200.", "r²SCAN relaxation and search for lower states of the perfect supercell, in the DFT code (120 atoms): 69 s on 8 vCPUs (AMD EPYC).", "r²SCAN relaxation and search for lower states, in the DFT code, 2 runs (119 atoms): 93 to 174 s each on 8 vCPUs (AMD EPYC)."]}